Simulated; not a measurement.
{"material": "P4/mbm Hf₃Si₂(100) on I4/mmm Ba₄As₂O(001)", "family": "metals on semiconductors and insulators", "design": {"substrate": "Ba4As2O", "film": "Hf3Si2", "fit": 1}, "method": "One abrupt interface between two stoichiometric slabs in vacuum, at 0 K, with the film strained to the substrate. Indices are on the axes of each space group's standard setting. Each crystal was relaxed beforehand in r²SCAN+rVV10 in VASP. The learned potential PET-MAD ranked its faces and endings, and with D3 chose the arrangement, and but for magnetic metals and some other magnets set the film's thinning and inner displacements and each slab's far face, which DFT holds as they are. r²SCAN+rVV10 in our DFT code (PAW, 480 eV, dipole correction) relaxed up to 6 Å on each side of the interface, and the same atoms of each slab alone, for up to three pairs of endings. The values are those of the pair with the highest work of separation less the cost of its two cuts, which is the potential's less what the bare slabs gain in DFT. Band edges are those of the unstrained bulk crystals in HSE06, plus any spin–orbit shift from r²SCAN in VASP, lined up by the atoms' potentials in each slab's middle, and followed to the interface along any field there.", "check_against_measurements": {"summary": "The barriers were compared with published measurements on 249 pairs, whatever face was measured and with a pair's two barriers related by its measured gap, and were 0.45 eV off for electrons and 0.53 for holes (root mean square), with the largest misses on wide gaps. Their differences between two substrates under one metal beat predicting none, though for electrons only narrowly without the gaps of over 5 eV, but those between two metals on one substrate didn't: they were 0.44 eV off against 0.38, though 70% of those measured at 0.2 eV or more had the right sign. The works were compared with those of 62 pairs, mostly from liquid drops on ceramics or glass and then raised by 28% (the median by which the solid metals' calculated surface energies exceed their liquids' measured surface tensions), and were 0.76 J/m² too high on average, most of all on nitrides, SiC and diamond, and their differences were worse than predicting none (1.04 against 0.54 J/m²). The dipole is unchecked. Where two metals' barriers were calculated to differ by 0.65 eV or more, the measured difference was typically a third of that, so a ranking of metals is the calculation's, and may not hold in real contacts. The 25 electron barriers that were calculated at 0.6 eV or less, with 1.5 eV or more for holes, were 0.5 eV too low on average. About a fifth of the library was added after this comparison: most of its magnets, ordered alloys and semimetals, every crystal of over 24 atoms, and those with Pr, Nd or a noble gas. Eleven electron barriers with those metals, seven of them Cr's, were then 0.77 eV off, or 0.43 without Cr on BN, which was 2.2 eV too low. Three more were stopped unfinished.", "properties": {"electron barrier": {"bar": "missed, with an error in a change of substrate of 0.63 eV, against a bar of 0.40 and 1.31 for predicting no change", "least_change_taken_as_resolved": "0.65 eV"}, "hole barrier": {"bar": "missed, with an error in a change of substrate of 0.80 eV, against a bar of 0.40 and 1.71 for predicting no change", "least_change_taken_as_resolved": "0.8 eV"}}, "failed": {"a barrier's change between two metals on one substrate": "an error of 0.44 eV, against a bar of 0.40 and 0.38 for predicting no change", "work of separation": "an error in a change of 1.04 J/m², against a bar of 0.45 and 0.54 for predicting no change"}}, "known_limit": "Against measurements of liquid metals on crystals with a gap, this method's works of separation did worse than predicting no change. They are those of ideal, clean faces, and can be many times the measured ones, above all on diamond, SiC and nitrides. Our DFT code often warns that a k-mesh, which is shifted off Γ, lacks the crystal's symmetry. For 107 bulk crystals with that warning, the HSE06 gaps were within 0.1 eV of VASP's. Its effect on the slabs is untested.", "warnings": ["Nothing tests how far the two crystals would react in time, or whether this interface could be grown. Other faces, endings or oxygen contents can give very different values."], "caution": "Some of these results are doubtful; see the notes after them.", "substrate": {"formula": "Ba4As2O", "space_group": "I4/mmm", "lattice_lengths_A": [5.136, 5.136, 17.242], "face": "(001)", "cells_in_the_ending": 1, "outer_planes_before_relaxing": "Ba, As at 0.7 Å", "on_the_relaxed_bare_face": "each element's outermost atom lies at a depth of 0.0 Å for Ba, 0.6 Å for As and 2.5 Å for O", "hse06_gap_eV": 1.13, "r2scan_rvv10_gap_without_spin_orbit_coupling_eV": 0.94, "spin_orbit_coupling_included": true, "bare_ionisation_energy_eV": 3.37, "bare_electron_affinity_eV": 2.24}, "film": {"formula": "Hf3Si2", "space_group": "P4/mbm", "lattice_lengths_A": [6.986, 6.986, 3.644], "face": "(100)", "cells_in_the_ending": 1, "outer_planes_before_relaxing": "Hf, Si at 0.9 Å, Hf at 1.2 Å, Hf at 2.3 Å", "on_the_relaxed_bare_face": "each element's outermost atom lies at a depth of 0.0 Å for Hf and 0.8 Å for Si", "note": "The lattice lengths are the unstrained crystal's, and the bare levels the strained film's.", "bare_work_function_eV": 3.45}, "fit": "2 cells of Hf₃Si₂(100) on 2 of Ba₄As₂O(001), with [001] along [1-10], in 52.8 Å² and 82 atoms; the film is strained by +4.0% and −0.4% in the plane and −0.5% along its normal", "values": {"electron_barrier_eV": -0.09, "hole_barrier_eV": 1.22, "work_of_separation_J_per_m2": 1.81, "shortest_distance_across_A": 2.81, "interface_dipole_eV": 1.3}, "standard_errors": {"electron_barrier_eV": 0.2, "hole_barrier_eV": 0.2, "interface_dipole_eV": 0.2}, "definitions": {"electron_barrier_eV": "The substrate's conduction edge less the Fermi level.", "hole_barrier_eV": "The Fermi level less the substrate's valence edge.", "work_of_separation_J_per_m2": "The energy to part the interface into two relaxed slabs, with the film still strained.", "shortest_distance_across_A": "The shortest distance between an atom of the substrate and one of the film.", "interface_dipole_eV": "How far joining raises the film's levels against the substrate's, from where a common vacuum level puts them.", "standard_errors": "Rough allowances for tied endings, a field in a slab, charge in r²SCAN's bands or a semimetal's gap on the k-mesh. They aren't statistical, and leave out the method's own error."}, "search": ["the learned potential PET-MAD, with D3's dispersion, relaxed 30 placings of 3 pairs of endings, and has a work of separation of 1.91 J/m² for this one", "Ba₄As₂O ends, before relaxing and in one cell of its face, in Ba, As at 0.7 Å", "Hf₃Si₂ ends, before relaxing and in one cell of its face, in Hf, Si at 0.9 Å, Hf at 1.2 Å, Hf at 2.3 Å"], "other_endings": ["in the same DFT with Hf₃Si₂ ending in Hf, Si at 0.3 Å, Hf at 1.2 Å, Si at 2.1 Å, which ranks 0.58 J/m² behind: electron barrier −0.16 eV, hole barrier 1.29 eV, dipole +1.89 eV and work of separation 1.38 J/m², with a bare work function of 3.97 eV for Hf₃Si₂ and Hf–As nearest across (its joined cell's furthest atom, of As, moved 1.42 Å; less sure, for charge in r²SCAN's own bands, a negative barrier and a rearranged joined cell)", "in the same DFT with Hf₃Si₂ ending in Si, Hf at 0.3 Å, Hf at 1.4 Å, Si at 1.8 Å, which ranks 0.92 J/m² behind: electron barrier 0.45 eV, hole barrier 0.68 eV, dipole +1.48 eV and work of separation 0.91 J/m², with a bare work function of 4.18 eV for Hf₃Si₂ and Hf–As nearest across (its joined cell's furthest atom, of Hf, moved 0.42 Å)"], "bonding": "shortest distance across 2.81 Å (Hf–As, the film's atom first); contacts within 1.17 times their covalent radii and 0.7 Å of both atoms' shortest: Hf–As 9.5 per nm² at 2.81–2.84 Å, Hf–Ba 5.7 per nm² at 3.15–3.44 Å, Si–Ba 7.6 per nm² at 3.23–3.39 Å", "structure": {"cell_A": [[5.136, 5.136, 0.0], [-5.136, 5.136, 0.0], [0.0, 0.0, 51.2]], "symbols": "Ba As Ba Ba O As Ba Ba As Ba Ba O As Ba Ba As Ba Ba O As Ba Ba As Ba Ba O As Ba Ba As Ba Ba O As Ba Ba As Ba Ba O As Ba Si Hf Hf Si Hf Si Hf Hf Si Hf Si Hf Hf Si Hf Si Hf Hf Si Hf Si Hf Hf Si Hf Si Hf Hf Si Hf Si Hf Hf Si Hf Si Hf Hf Si Hf", "substrate_atoms": 42, "positions_from_the_learned_potential_A": [[0.0, 0.01, 6.66], [2.56, 2.57, 7.39], [-2.57, 5.14, 9.64], [-0.0, 2.57, 9.64], [0.0, 0.0, 9.23], [2.57, 2.57, 12.13], [0.0, 0.0, 12.81], [2.57, 2.57, 15.39], [0.0, 0.0, 16.07], [0.0, 2.57, 18.41], [-2.57, 5.14, 18.41], [2.57, 2.57, 18.41], [0.0, 0.0, 20.75], [2.57, 2.57, 21.43], [0.0, 0.0, 24.01], [2.57, 2.57, 24.69], [-2.62, 5.12, 27.29], [0.11, 2.59, 26.76], [-0.08, 0.09, 26.81], [-2.54, 7.7, 29.37], [-0.98, 0.99, 29.9], [0.0, 5.15, 6.66], [2.56, 7.7, 7.39], [2.57, 5.14, 9.64], [-0.0, 7.71, 9.64], [0.0, 5.14, 9.23], [-2.57, 2.57, 12.13], [0.0, 5.14, 12.81], [-2.57, 2.57, 15.39], [0.0, 5.14, 16.07], [0.0, 7.7, 18.41], [2.57, 5.14, 18.41], [-2.57, 2.57, 18.41], [0.0, 5.14, 20.75], [-2.57, 2.57, 21.43], [0.0, 5.14, 24.01], [-2.57, 2.57, 24.69], [2.56, 5.01, 26.78], [0.05, 7.76, 27.29], [-0.03, 5.17, 27.15], [-3.51, 3.54, 30.16], [0.23, 4.9, 29.98], [1.32, 6.41, 44.54], [1.37, 3.78, 44.14], [-1.06, 6.22, 43.25], [3.81, 3.92, 42.94], [1.88, 5.85, 41.96], [-0.05, 7.78, 41.18], [2.29, 2.87, 40.82], [-0.3, 5.46, 39.74], [2.52, 5.22, 39.42], [-0.68, 8.41, 38.55], [1.26, 6.47, 37.69], [1.49, 3.67, 37.34], [-1.08, 6.24, 36.28], [3.84, 3.91, 35.95], [1.92, 5.86, 35.1], [0.01, 7.81, 34.19], [2.31, 2.84, 33.93], [-0.29, 5.44, 33.05], [2.49, 5.17, 32.5], [-0.84, 8.25, 31.57], [-1.25, 3.84, 44.54], [-1.19, 1.22, 44.14], [-3.63, 3.65, 43.25], [1.24, 1.35, 42.94], [-0.69, 3.28, 41.96], [-2.62, 5.21, 41.18], [-0.28, 0.3, 40.82], [-2.86, 2.89, 39.74], [-0.05, 2.65, 39.42], [-3.25, 5.84, 38.55], [-1.31, 3.9, 37.69], [-1.08, 1.1, 37.34], [-3.65, 3.67, 36.31], [1.25, 1.32, 35.95], [-0.71, 3.23, 35.1], [-2.66, 5.15, 34.19], [-0.28, 0.3, 33.84], [-2.78, 2.8, 32.78], [-0.01, 2.66, 32.5], [-3.11, 6.0, 31.58]], "relaxed_positions_A": [[0.0, 0.01, 6.66], [2.56, 2.57, 7.39], [-2.57, 5.14, 9.64], [-0.0, 2.57, 9.64], [0.0, 0.0, 9.23], [2.57, 2.57, 12.13], [0.0, 0.0, 12.81], [2.57, 2.57, 15.39], [0.0, 0.0, 16.07], [0.0, 2.57, 18.41], [-2.57, 5.14, 18.41], [2.57, 2.57, 18.41], [0.0, 0.0, 20.75], [2.57, 2.57, 21.43], [0.0, 0.0, 24.01], [2.57, 2.57, 24.69], [-2.62, 5.11, 27.29], [0.08, 2.58, 26.73], [-0.06, 0.06, 26.7], [-2.5, 7.65, 29.42], [-0.97, 0.99, 29.91], [0.0, 5.15, 6.66], [2.56, 7.7, 7.39], [2.57, 5.14, 9.64], [-0.0, 7.71, 9.64], [0.0, 5.14, 9.23], [-2.57, 2.57, 12.13], [0.0, 5.14, 12.81], [-2.57, 2.57, 15.39], [0.0, 5.14, 16.07], [0.0, 7.7, 18.41], [2.57, 5.14, 18.41], [-2.57, 2.57, 18.41], [0.0, 5.14, 20.75], [-2.57, 2.57, 21.43], [0.0, 5.14, 24.01], [-2.57, 2.57, 24.69], [2.56, 5.03, 26.75], [0.06, 7.76, 27.29], [-0.03, 5.17, 27.02], [-3.51, 3.53, 30.18], [0.25, 4.89, 29.99], [1.3, 6.42, 44.59], [1.36, 3.8, 44.19], [-1.07, 6.23, 43.3], [3.8, 3.93, 42.99], [1.86, 5.86, 42.01], [-0.06, 7.79, 41.23], [2.28, 2.88, 40.87], [-0.31, 5.47, 39.79], [2.5, 5.23, 39.47], [-0.69, 8.42, 38.6], [1.24, 6.48, 37.74], [1.47, 3.68, 37.39], [-1.09, 6.24, 36.29], [3.81, 3.92, 35.97], [1.88, 5.86, 35.13], [-0.01, 7.81, 34.21], [2.31, 2.84, 33.93], [-0.28, 5.43, 33.05], [2.5, 5.17, 32.51], [-0.81, 8.27, 31.59], [-1.26, 3.85, 44.59], [-1.21, 1.23, 44.19], [-3.64, 3.66, 43.3], [1.23, 1.36, 42.99], [-0.7, 3.29, 42.01], [-2.63, 5.22, 41.23], [-0.29, 0.31, 40.87], [-2.88, 2.9, 39.79], [-0.06, 2.66, 39.47], [-3.26, 5.85, 38.6], [-1.33, 3.91, 37.74], [-1.09, 1.11, 37.39], [-3.66, 3.68, 36.32], [1.23, 1.34, 35.97], [-0.7, 3.27, 35.13], [-2.66, 5.16, 34.21], [-0.29, 0.31, 33.87], [-2.78, 2.8, 32.79], [-0.02, 2.65, 32.51], [-3.11, 5.97, 31.59]], "largest_force_eV_per_A": 0.02}, "notes_on_the_results": {"warnings": ["The Fermi level has reached r²SCAN's own conduction band, whose carriers hold it back, so the barriers are less sure. The edges are read just behind the relaxed atoms.", "A negative barrier's size isn't reliable, since the edges were corrected after the charge had settled, and the k-mesh misses the band's extremum. It means that there is little or no barrier, and that the other is about the gap.", "The joined cell has rearranged, moving an atom of As in Ba₄As₂O by 1.6 Å, and another search could end elsewhere."]}, "run_times": ["structure search with the learned potential PET-MAD and D3 (82 atoms): 134 s on 16 vCPUs (AMD EPYC).", "r²SCAN+rVV10 potentials and edges of a bulk crystal in our DFT code (7 atoms): 6 s on 16 vCPUs (AMD EPYC).", "HSE06 band edges of a bulk crystal in our DFT code (7 atoms): 10 s on 16 vCPUs (AMD EPYC).", "r²SCAN+rVV10 relaxation of a slab in our DFT code, 7 runs (40 to 82 atoms): 52 to 304 s each on 16 vCPUs (AMD EPYC, Intel Xeon).", "r²SCAN+rVV10 single point of a slab in our DFT code, 7 runs (40 to 82 atoms): 100 to 676 s each on 16 vCPUs (Intel Xeon)."]}